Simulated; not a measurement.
{"formula": "Sr2Rh5B2", "space_group": "R-3m", "property": "plasma frequency and Fermi velocity", "method": {"name": "r²SCAN", "program": "The DFT code and BoltzTraP2 26.3.1", "known_error": "In our tests on 28 metals, its plasma frequencies missed the measured ones by 13% in the median and were mostly too high, most of all in the magnets Fe and FeSn, at 1.7 and 2.6 times the measured."}, "notes": ["BoltzTraP2 interpolated the bands from 1572 irreducible k-points. The sums over the Fermi surface are at 300 K, without spin–orbit coupling. The plasma frequency is Drude's, unscreened. All electrons are taken to have one mean free path λ, which isn't calculated. Correlations that make electrons heavier are left out."], "values": {"plasma_frequency_eV": 3.57, "rms_fermi_velocity_1e5_m_per_s": 3.51, "resistivity_times_mean_free_path_1e-16_ohm_m2": 14.8, "lowest_plasma_frequency_eV": 3.16, "highest_plasma_frequency_eV": 4.29, "resistivity_times_mean_free_path_along_best_axis_1e-16_ohm_m2": 10.5, "resistivity_times_mean_free_path_along_worst_axis_1e-16_ohm_m2": 18.6}, "structure": {"cell": {"a": 5.568, "c": 31.505}, "sites": [["Sr", "6c", 0, 0, 0.3496], ["Sr", "6c", 0, 0, 0.4509], ["Rh", "3a", 0, 0, 0], ["Rh", "9d", 0.5, 0, 0.5], ["Rh", "18h", 0.1626, 0.8374, 0.9258], ["B", "6c", 0, 0, 0.1183], ["B", "6c", 0, 0, 0.2171]], "relaxed_in": "r²SCAN", "starting_structure": "a guess, made by putting other elements into another crystal's structure, and relaxing or resizing it with learned potentials"}, "ground_state": {"method": "r²SCAN", "program": "dft", "energy_above_hull_meV_per_atom": 0, "magnetic_order": "none"}, "notes_on_the_results": {"notes": ["The plasma frequency is 3.16 eV in the ab plane and 4.29 along c, with a root mean square of 3.57. On their own k-mesh, these sums have 0.62 states per eV and atom at the Fermi level.", "The resistivity times λ is 18.6 × 10⁻¹⁶ Ω m² in the ab plane and 10.5 along c, with a harmonic mean of 14.8."]}, "run_times": {"this_property": ["r²SCAN single point with band energies, 10 runs (18 atoms, 196 k-points): from 13 s (bands at 42 k-points) to 47 s (bands at 320 k-points) on 16 vCPUs (AMD EPYC), summing to 6.1 min.", "BoltzTraP2, band interpolation and Boltzmann transport, 5 runs (18 atoms, 10 bands): from 4 s (42 irreducible k-points) to 20 s (1,572 irreducible k-points) on 4 vCPUs (Intel Xeon), summing to 42 s.", "Together these used 1.7 vCPU-hours."]}}